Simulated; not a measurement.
{"subject": "Diffusion of W along the (10-13)[1-210] symmetric tilt boundary of Ru (hcp)", "series": ["Solutes and the host's own atoms diffusing along the (10-13)[1-210] symmetric tilt boundary of Ru (hcp), in which the moving element changes", "Diffusion of W along grain boundaries of Ru (hcp), in which the boundary changes", "Diffusion of W along the (10-13)[1-210] symmetric tilt boundary of metals, in which the host changes"], "method": "Plane-wave PAW r²SCAN, at a cutoff of 450 eV, with no spin–orbit coupling, zero-point energy, tunnelling or entropy. The periodic cell has 132 sites and one defect, 8.1 Å from its images. Its size is fixed, as are the atoms at its second boundary, 13.5 Å away. The perfect crystal's cell has 96 sites, and meshes that are about as dense. A learned potential proposed the defect's forms and the hops between them, some of several atoms at once, within about 4.5 Å of the boundary. An optimiser of ours then relaxed on r²SCAN's forces the forms that might be lowest, and the forms and saddles of the lowest routes, aiming at 0.03 eV/Å, on 6 k-points and with a Gaussian smearing of 0.25 eV. Those runs had no spin. It passed by those of the host's hops that the potential, corrected by the case's DFT results, put about 0.3 eV or more under their route's top. Hops in which atoms pass from site to site in a ring round the cell were left out. Each relaxed hop was traced from end to end, in steps that move no atom by more than about 1 Å, so a short one may have no points but its ends and its top. No frequencies were calculated. Each energy is a single point on 30 k-points, with a search for lower electronic states, extrapolated from a smearing of 0.15 eV. There the program solves a few k-points and interpolates to the rest, and the search's trials take a coarser mesh. The other methods are such single points on r²SCAN's deciding structures, on 30 k-points, scaled to their own volume of Ru: PBEsol (360 eV, lengths × 0.9954) and RPBE (360 eV, lengths × 1.0116). Lengths, charges and moments are r²SCAN's. A route is a chain of hops that carries W on without end, at least partly along the named direction, and its migration barrier is its highest point over that defect's lowest form. A guest and its vacancy or extra atom travel together, within about half the cell's width, so routes on which they part are left out. Each activation energy counts from the lowest state in its own cell, so where the boundary binds the mover it can have a higher one than the crystal and still carry more. An activation energy adds the cost of forming that defect from the lowest state of W in the same cell, with the host's atoms taken from or given to the perfect crystal.", "known_errors": "In random cases without a gap, a second search, twice as hard and on another potential, changed the easiest direction's value by 0.03 eV on average (2% of the mean value), and by over 0.1 eV in 4 of 32, and the other direction's by 0.02 eV on average (1% of the mean value), and by over 0.1 eV in 3 of 32. In tests, mostly of metals' grain boundaries, a new search in a cell of about twice the area changed the easiest direction's value by 0.15 eV on average (8% of the mean value), and by over 0.1 eV in 7 of 12, and the other direction's by 0.13 eV on average (6% of the mean value), and by over 0.1 eV in 3 of 11. One ordered boundary or interface at 0 K isn't a real one, which is more disordered and has many routes.", "lab_check": "This sort missed its lab check, of activation energies in metals. Differences between guests in one metal were off by 0.41 eV, or 148% of their measured size. Differences between metals' self-diffusion were off by 0.50 eV, or 54% of their measured size. Most guests' measurements are of the triple product, which includes segregation, and were compared with the route's top over the guest in the perfect crystal. The median of three of our higher-energy boundaries stood for a polycrystal. Each was taken in its easiest direction, though a real polycrystal needs the harder ones too.", "clean_boundary": {"method": "r²SCAN", "crystal": "hcp", "disorientation_deg": 62.47, "energy_J_m2": 0.772, "excess_volume_A": 0.11, "work_of_separation_J_m2": 5.85, "roomiest_hole_radius_A": 2.06, "roomiest_hole_radius_in_the_bulk_A": 1.89, "repeat_in_coincidence_cells": 1, "found_by": "A search of 1,768 trials on interatomic potentials, ranked by the learned PET-MAD, varied the grains' slide, the boundary's number of atoms and its repeat, at the crystal's composition. r²SCAN relaxed the lowest candidates, and this is the lowest of those that ended soundly, or the simplest that ties with it."}, "in_the_perfect_crystal": [{"defect": "W on a site", "searched": {"PET-MAD": {"starts": 5, "forms": 1}, "r²SCAN": {"forms": 1}}, "forms": [{"form": "A", "W": {"neighbours_A": {"Ru": [2.65, 2.65, 2.65, 2.65, 2.65, 2.65, 2.72, 2.72, 2.72, 2.72, 2.72, 2.72]}, "next_atom_beyond_those_A": 3.78, "Voronoi_volume_A3": 13.7, "from_the_nearest_Ru_site_A": 0.0, "Bader_charge_e": 0.91}, "over_the_lowest_form_eV": {"r²SCAN": 0.0}}], "lowest_form_over_the_lowest_state_of_W_here_eV": {"r²SCAN": 0.0, "PBEsol": 0.0, "RPBE": 0.0}}, {"defect": "W in place of Ru, with one Ru vacancy", "searched": {"PET-MAD": {"starts": 40, "forms": 15, "paths": 51}, "r²SCAN": {"forms": 11, "paths": 4, "further_tops_looked_at": 9}}, "forms": [{"form": "A", "W": {"neighbours_A": {"Ru": [2.65, 2.65, 2.65, 2.65, 2.65, 2.65, 2.72, 2.72, 2.72, 2.72, 2.73, 2.74]}, "next_atom_beyond_those_A": 3.77, "Voronoi_volume_A3": 13.7, "from_the_nearest_Ru_site_A": 0.0, "Bader_charge_e": 0.93}, "emptiest_Ru_site_before_it_was_emptied": {"neighbours_A": {"Ru": [2.64, 2.64, 2.64, 2.64, 2.64, 2.64, 2.7, 2.7, 2.7, 2.7, 2.7, 2.7]}, "next_atom_beyond_those_A": 3.78, "Voronoi_volume_A3": 13.5}, "nearest_atom_to_that_site_now_A": 2.61, "W_to_that_A": 5.41, "over_the_lowest_form_eV": {"r²SCAN": 0.0}}, {"form": "B", "W": {"neighbours_A": {"Ru": [2.63, 2.63, 2.64, 2.64, 2.68, 2.68, 2.68, 2.72, 2.72, 2.77, 2.77]}, "next_atom_beyond_those_A": 3.72, "Voronoi_volume_A3": 14.9, "from_the_nearest_Ru_site_A": 0.08, "Bader_charge_e": 0.89}, "emptiest_Ru_site_before_it_was_emptied": {"neighbours_A": {"Ru": [2.64, 2.64, 2.64, 2.64, 2.64, 2.64, 2.7, 2.7, 2.7, 2.7, 2.7, 2.7]}, "next_atom_beyond_those_A": 3.78, "Voronoi_volume_A3": 13.5}, "nearest_atom_to_that_site_now_A": 2.57, "W_to_that_A": 2.57, "over_the_lowest_form_eV": {"r²SCAN": 0.04}}, {"form": "C", "W": {"neighbours_A": {"Ru": [2.65, 2.65, 2.65, 2.65, 2.65, 2.66, 2.71, 2.72, 2.72, 2.72, 2.72, 2.76]}, "next_atom_beyond_those_A": 3.77, "Voronoi_volume_A3": 13.7, "from_the_nearest_Ru_site_A": 0.0, "Bader_charge_e": 0.91}, "emptiest_Ru_site_before_it_was_emptied": {"neighbours_A": {"Ru": [2.64, 2.64, 2.64, 2.64, 2.64, 2.64, 2.7, 2.7, 2.7, 2.7, 2.7, 2.7]}, "next_atom_beyond_those_A": 3.78, "Voronoi_volume_A3": 13.5}, "nearest_atom_to_that_site_now_A": 2.6, "W_to_that_A": 4.65, "over_the_lowest_form_eV": {"r²SCAN": 0.07}}, {"form": "D", "W": {"neighbours_A": {"Ru": [2.65, 2.65, 2.65, 2.65, 2.66, 2.66, 2.72, 2.72, 2.72, 2.72, 2.73, 2.73]}, "next_atom_beyond_those_A": 3.78, "Voronoi_volume_A3": 13.7, "from_the_nearest_Ru_site_A": 0.0, "Bader_charge_e": 0.91}, "emptiest_Ru_site_before_it_was_emptied": {"neighbours_A": {"Ru": [2.64, 2.64, 2.64, 2.64, 2.64, 2.64, 2.7, 2.7, 2.7, 2.7, 2.7, 2.7]}, "next_atom_beyond_those_A": 3.78, "Voronoi_volume_A3": 13.5}, "nearest_atom_to_that_site_now_A": 2.61, "W_to_that_A": 6.02, "over_the_lowest_form_eV": {"r²SCAN": 0.08}}], "lowest_form_over_the_lowest_state_of_W_here_eV": {"r²SCAN": 2.81, "PBEsol": 3.04, "RPBE": 2.64}, "main_hops": [{"hop": 1, "between_forms": ["B", "B"], "atoms_that_move_A": [["W", 2.49]], "W_at_the_top": {"neighbours_A": {"Ru": [2.45, 2.45, 2.45, 2.46]}, "next_atom_beyond_those_A": 2.98, "Voronoi_volume_A3": 17.3, "Bader_charge_e": 0.87}, "top_over_its_two_ends_eV": {"r²SCAN": [1.81, 1.81]}, "top_over_the_lowest_form_eV": {"r²SCAN": 1.85}}, {"hop": 2, "between_forms": ["C", "B"], "atoms_that_move_A": [["Ru", 2.67]], "Ru_at_the_top": {"neighbours_A": {"Ru": [2.4, 2.44, 2.44, 2.54, 2.79, 2.8, 2.83, 2.84]}, "next_atom_beyond_those_A": 3.45, "Voronoi_volume_A3": 16.7, "Bader_charge_e": 0.08}, "top_over_its_two_ends_eV": {"r²SCAN": [2.29, 2.33]}, "top_over_the_lowest_form_eV": {"r²SCAN": 2.37}}, {"hop": 3, "between_forms": ["D", "A"], "atoms_that_move_A": [["Ru", 2.57]], "Ru_at_the_top": {"neighbours_A": {"Ru": [2.45, 2.45, 2.45, 2.45]}, "next_atom_beyond_those_A": 2.94, "Voronoi_volume_A3": 17.2, "Bader_charge_e": 0.08}, "top_over_its_two_ends_eV": {"r²SCAN": [2.3, 2.38]}, "top_over_the_lowest_form_eV": {"r²SCAN": 2.38}}, {"hop": 4, "between_forms": ["D", "C"], "atoms_that_move_A": [["Ru", 2.69]], "Ru_at_the_top": {"neighbours_A": {"Ru": [2.39, 2.44, 2.44, 2.55, 2.8, 2.81, 2.81, 2.82]}, "next_atom_beyond_those_A": 3.47, "Voronoi_volume_A3": 16.7, "Bader_charge_e": 0.09}, "top_over_its_two_ends_eV": {"r²SCAN": [2.38, 2.38]}, "top_over_the_lowest_form_eV": {"r²SCAN": 2.46}}], "lowest_route_in_any_direction": {"hops_in_a_repeat": 14, "repeat_A": 4.26, "highest_hop": 4, "migration_barrier_eV": {"r²SCAN": 2.46, "PBEsol": 2.52, "RPBE": 2.26}}}, {"defect": "W as an interstitial, or on a site beside an interstitial Ru atom", "not_calculated": "The learned potential put this defect's forms, and any routes that it found, over 1 eV above another's."}], "at_the_boundary": [{"defect": "W on a site", "searched": {"PET-MAD": {"starts": 24, "forms": 8}, "r²SCAN": {"forms": 4}}, "forms": [{"form": "A", "W": {"height_A": 0.0, "neighbours_A": {"Ru": [2.72, 2.72, 2.73, 2.73, 2.73, 2.73, 2.74, 2.74, 2.75, 2.76, 2.76, 2.76]}, "next_atom_beyond_those_A": 3.82, "Voronoi_volume_A3": 14.8, "from_the_nearest_Ru_site_A": 0.05, "Bader_charge_e": 0.89}, "over_the_lowest_form_eV": {"r²SCAN": 0.0}}], "lowest_form_over_the_lowest_state_of_W_here_eV": {"r²SCAN": 0.0, "PBEsol": 0.0, "RPBE": 0.0}}, {"defect": "W in place of Ru, with one Ru vacancy", "searched": {"PET-MAD": {"starts": 174, "forms": 147, "paths": 284}, "r²SCAN": {"forms": 28, "paths": 13, "further_tops_looked_at": 13}}, "forms": [{"form": "A", "W": {"height_A": 0.01, "neighbours_A": {"Ru": [2.71, 2.72, 2.72, 2.72, 2.73, 2.73, 2.73, 2.73, 2.74, 2.77, 2.77, 2.78]}, "next_atom_beyond_those_A": 3.78, "Voronoi_volume_A3": 14.7, "from_the_nearest_Ru_site_A": 0.06, "Bader_charge_e": 0.88}, "emptiest_Ru_site_before_it_was_emptied": {"height_A": 1.26, "neighbours_A": {"Ru": [2.51, 2.6, 2.6, 2.6, 2.65, 2.65, 2.7, 2.7, 2.7, 2.7, 2.78]}, "next_atom_beyond_those_A": 3.69, "Voronoi_volume_A3": 13.8}, "nearest_atom_to_that_site_now_A": 2.39, "W_to_that_A": 3.83, "over_the_lowest_form_eV": {"r²SCAN": 0.0}}, {"form": "B", "W": {"height_A": 0.0, "neighbours_A": {"Ru": [2.65, 2.72, 2.72, 2.72, 2.72, 2.72, 2.72, 2.75, 2.75, 2.75, 2.76]}, "next_atom_beyond_those_A": 3.8, "Voronoi_volume_A3": 15.5, "from_the_nearest_Ru_site_A": 0.05, "Bader_charge_e": 0.86}, "emptiest_Ru_site_before_it_was_emptied": {"height_A": 1.26, "neighbours_A": {"Ru": [2.51, 2.6, 2.6, 2.6, 2.65, 2.65, 2.7, 2.7, 2.7, 2.7, 2.78]}, "next_atom_beyond_those_A": 3.69, "Voronoi_volume_A3": 13.8}, "nearest_atom_to_that_site_now_A": 2.36, "W_to_that_A": 2.74, "over_the_lowest_form_eV": {"r²SCAN": 0.06}}, {"form": "C", "W": {"height_A": 1.24, "neighbours_A": {"Ru": [2.49, 2.59, 2.62, 2.64, 2.64, 2.65, 2.69, 2.74, 2.74, 2.75]}, "next_atom_beyond_those_A": 3.62, "Voronoi_volume_A3": 15.1, "from_the_nearest_Ru_site_A": 0.05, "Bader_charge_e": 0.89}, "emptiest_Ru_site_before_it_was_emptied": {"height_A": 1.26, "neighbours_A": {"Ru": [2.51, 2.6, 2.6, 2.6, 2.65, 2.65, 2.7, 2.7, 2.7, 2.7, 2.78]}, "next_atom_beyond_those_A": 3.69, "Voronoi_volume_A3": 13.8}, "nearest_atom_to_that_site_now_A": 2.38, "W_to_that_A": 2.74, "over_the_lowest_form_eV": {"r²SCAN": 0.14}}, {"form": "D", "W": {"height_A": 1.23, "neighbours_A": {"Ru": [2.48, 2.6, 2.63, 2.64, 2.65, 2.66, 2.7, 2.71, 2.74, 2.74, 2.76]}, "next_atom_beyond_those_A": 3.63, "Voronoi_volume_A3": 13.9, "from_the_nearest_Ru_site_A": 0.05, "Bader_charge_e": 0.88}, "emptiest_Ru_site_before_it_was_emptied": {"height_A": 1.26, "neighbours_A": {"Ru": [2.51, 2.6, 2.6, 2.6, 2.65, 2.65, 2.7, 2.7, 2.7, 2.7, 2.78]}, "next_atom_beyond_those_A": 3.69, "Voronoi_volume_A3": 13.8}, "nearest_atom_to_that_site_now_A": 2.38, "W_to_that_A": 3.68, "over_the_lowest_form_eV": {"r²SCAN": 0.25}}, {"form": "E", "W": {"height_A": 1.34, "neighbours_A": {"Ru": [2.61, 2.65, 2.66, 2.66, 2.67, 2.67, 2.68, 2.71, 2.73, 2.73, 2.81]}, "next_atom_beyond_those_A": 3.73, "Voronoi_volume_A3": 14.8, "from_the_nearest_Ru_site_A": 0.02, "Bader_charge_e": 0.89}, "emptiest_Ru_site_before_it_was_emptied": {"height_A": 2.62, "neighbours_A": {"Ru": [2.6, 2.6, 2.62, 2.62, 2.62, 2.63, 2.7, 2.7, 2.72, 2.72, 2.78, 2.78]}, "next_atom_beyond_those_A": 3.76, "Voronoi_volume_A3": 13.5}, "nearest_atom_to_that_site_now_A": 2.49, "W_to_that_A": 2.76, "over_the_lowest_form_eV": {"r²SCAN": 0.93}}, {"form": "F", "W": {"height_A": 2.59, "neighbours_A": {"Ru": [2.6, 2.63, 2.63, 2.64, 2.64, 2.64, 2.71, 2.73, 2.75, 2.76, 2.76]}, "next_atom_beyond_those_A": 3.73, "Voronoi_volume_A3": 14.7, "from_the_nearest_Ru_site_A": 0.04, "Bader_charge_e": 0.9}, "emptiest_Ru_site_before_it_was_emptied": {"height_A": 1.33, "neighbours_A": {"Ru": [2.6, 2.64, 2.64, 2.65, 2.65, 2.66, 2.7, 2.7, 2.71, 2.71, 2.78, 2.78]}, "next_atom_beyond_those_A": 3.75, "Voronoi_volume_A3": 13.7}, "nearest_atom_to_that_site_now_A": 2.56, "W_to_that_A": 2.74, "over_the_lowest_form_eV": {"r²SCAN": 1.12}}], "lowest_form_over_the_lowest_state_of_W_here_eV": {"r²SCAN": 1.99, "PBEsol": 2.19, "RPBE": 1.88}, "main_hops": [{"hop": 1, "between_forms": ["C", "C"], "atoms_that_move_A": [["W", 2.77]], "W_at_the_top": {"height_A": 0.95, "neighbours_A": {"Ru": [2.42, 2.51, 2.53, 2.55, 2.62, 2.74, 2.78, 3.06, 3.11]}, "next_atom_beyond_those_A": 3.45, "Voronoi_volume_A3": 16.6, "Bader_charge_e": 0.9, "moment_muB": 0.03}, "top_over_its_two_ends_eV": {"r²SCAN": [0.81, 0.81]}, "top_over_the_lowest_form_eV": {"r²SCAN": 0.95}}, {"hop": 2, "between_forms": ["D", "C"], "atoms_that_move_A": [["Ru", 2.25]], "Ru_at_the_top": {"height_A": 0.03, "neighbours_A": {"Ru": [2.43, 2.55, 2.62, 2.86, 3.06, 3.1], "W": [2.91]}, "next_atom_beyond_those_A": 3.13, "Voronoi_volume_A3": 18.2, "Bader_charge_e": 0.08, "moment_muB": 1.02}, "top_over_its_two_ends_eV": {"r²SCAN": [1.05, 1.16]}, "top_over_the_lowest_form_eV": {"r²SCAN": 1.3}}, {"hop": 3, "between_forms": ["F", "E"], "atoms_that_move_A": [["W", 2.73]], "W_at_the_top": {"height_A": 1.98, "neighbours_A": {"Ru": [2.41, 2.45, 2.49, 2.65, 2.73, 2.74, 2.86, 2.87]}, "next_atom_beyond_those_A": 3.32, "Voronoi_volume_A3": 16.9, "Bader_charge_e": 0.9}, "top_over_its_two_ends_eV": {"r²SCAN": [1.89, 2.08]}, "top_over_the_lowest_form_eV": {"r²SCAN": 3.01}}], "lowest_route_along_[1-210]": {"hops_in_a_repeat": 5, "repeat_A": {"[1-210]": 2.7, "[30-3-2]": 0.0}, "highest_hop": 2, "migration_barrier_eV": {"r²SCAN": 1.3, "PBEsol": 1.34, "RPBE": 1.21}}, "lowest_route_along_[30-3-2]": {"hops_in_a_repeat": 16, "repeat_A": {"[1-210]": 1.35, "[30-3-2]": 8.22}, "highest_hop": 3, "migration_barrier_eV": {"r²SCAN": 3.01, "PBEsol": 3.09, "RPBE": 2.8}}}, {"defect": "W as an interstitial, or on a site beside an interstitial Ru atom", "not_calculated": "The learned potential put this defect's forms, and any routes that it found, over 1 eV above another's."}], "result": {"in the perfect crystal": {"carried_in_r²SCAN_by": "W in place of Ru, with one Ru vacancy", "activation_energy_eV": {"r²SCAN": 5.27, "PBEsol": 5.56, "RPBE": 4.9}}, "along [1-210]": {"carried_in_r²SCAN_by": "W in place of Ru, with one Ru vacancy", "activation_energy_eV": {"r²SCAN": 3.29, "PBEsol": 3.53, "RPBE": 3.09}}, "along [30-3-2]": {"carried_in_r²SCAN_by": "W in place of Ru, with one Ru vacancy", "activation_energy_eV": {"r²SCAN": 5.0, "PBEsol": 5.28, "RPBE": 4.68}}, "segregation_energy_eV_negative_if_bound": {"r²SCAN": -0.28, "PBEsol": -0.31, "RPBE": -0.25}, "easiest_top_over_the_lowest_state_in_the_perfect_crystal_eV": {"r²SCAN": 3.01, "PBEsol": 3.22, "RPBE": 2.84}, "easiest_direction_less_the_perfect_crystal_eV": {"r²SCAN": -1.98, "PBEsol": -2.03, "RPBE": -1.81}, "agreement": "The methods agree on the sign. In r²SCAN, PBEsol and RPBE the activation energy is lower along the boundary. They span 0.22 eV, or 11% of the largest.", "with_the_segregation_energy_counted": {"about": "That difference plus the segregation energy is the change in the activation energy of the flux of W, while it's dilute and in equilibrium with the perfect crystal. A strongly bound one soon fills its sites, and then gains less.", "easiest_direction_less_the_perfect_crystal_eV": {"r²SCAN": -2.26, "PBEsol": -2.34, "RPBE": -2.06}, "agreement": "The methods agree on the sign. In r²SCAN, PBEsol and RPBE that flux has a lower activation energy along the boundary. They span 0.28 eV, or 12% of the largest."}, "log10_rates": {"about": "The common logarithm of (kT/h) exp(−E/kT), per second, with that activation energy as E. The prefactor is assumed, and entropies and correlation are left out, so it may be off by a few powers of ten.", "at_100_C": {"easiest direction": {"r²SCAN": -31.5, "PBEsol": -34.8, "RPBE": -28.8, "spread": 6.0}, "perfect crystal": {"r²SCAN": -58.3, "PBEsol": -62.2, "RPBE": -53.3, "spread": 8.9}}, "at_400_C": {"easiest direction": {"r²SCAN": -11.5, "PBEsol": -13.3, "RPBE": -10.0, "spread": 3.3}, "perfect crystal": {"r²SCAN": -26.3, "PBEsol": -28.5, "RPBE": -23.5, "spread": 5.0}}}}, "structures": {"of": "W in place of Ru, with one Ru vacancy, at the boundary, relaxed in r²SCAN", "cell_A": [[8.1123, 0.0, 0.0], [4.0562, 8.2173, 0.0], [0.0, 0.0, 26.9493]], "boundary_at_z_A": 13.47, "symbols": "Ru Ru Ru Ru Ru Ru Ru Ru Ru Ru Ru Ru Ru Ru Ru Ru Ru Ru Ru Ru Ru Ru Ru Ru Ru Ru Ru Ru Ru Ru Ru Ru Ru Ru Ru Ru Ru Ru Ru Ru Ru Ru Ru Ru Ru Ru Ru Ru Ru Ru Ru Ru Ru Ru Ru Ru Ru Ru Ru Ru Ru Ru Ru Ru Ru Ru Ru Ru Ru Ru Ru Ru Ru Ru Ru Ru Ru Ru Ru Ru Ru Ru Ru Ru Ru Ru Ru Ru Ru Ru Ru Ru Ru Ru Ru Ru Ru Ru Ru Ru Ru Ru Ru Ru Ru Ru Ru Ru Ru Ru Ru Ru Ru Ru Ru Ru Ru Ru Ru Ru Ru Ru Ru Ru Ru Ru Ru Ru Ru Ru W", "lowest_form_A": [[2.03, 3.55, 0.0], [-0.68, 7.32, 0.0], [2.03, 1.07, 1.26], [0.68, 5.48, 1.33], [0.68, 5.48, 25.62], [2.03, 1.07, 25.69], [4.73, 3.55, 0.0], [2.03, 7.32, 0.0], [4.73, 1.07, 1.26], [3.38, 5.48, 1.33], [3.38, 5.48, 25.62], [4.73, 1.07, 25.69], [7.44, 3.55, 0.0], [4.73, 7.32, 0.0], [7.44, 1.07, 1.26], [6.08, 5.48, 1.33], [6.08, 5.48, 25.62], [7.44, 1.07, 25.69], [0.67, 3.08, 2.33], [-0.68, 7.54, 2.62], [-0.68, 5.1, 3.58], [2.03, 1.34, 3.85], [0.68, 7.11, 4.83], [0.68, 3.34, 5.0], [0.67, 0.89, 6.05], [-0.68, 5.34, 6.24], [2.03, 2.9, 7.25], [0.69, 7.34, 7.46], [0.68, 4.89, 8.48], [0.67, 1.12, 8.67], [-0.66, 6.89, 9.65], [2.03, 3.13, 9.9], [2.02, 0.7, 10.86], [0.68, 5.15, 11.14], [0.68, 2.74, 12.14], [-0.7, 7.16, 12.22], [2.04, 0.91, 13.47], [-0.68, 7.16, 14.72], [0.66, 2.7, 14.8], [0.68, 5.12, 15.79], [2.03, 0.68, 16.1], [2.03, 3.12, 17.04], [-0.68, 6.87, 17.3], [0.67, 1.11, 18.28], [0.68, 4.88, 18.47], [0.68, 7.32, 19.48], [2.03, 2.88, 19.7], [-0.67, 5.33, 20.71], [0.68, 0.89, 20.91], [0.68, 3.33, 21.94], [0.68, 7.1, 22.12], [2.03, 1.34, 23.1], [-0.68, 5.1, 23.37], [-0.68, 7.54, 24.33], [0.68, 3.08, 24.62], [3.38, 3.08, 2.33], [2.03, 7.54, 2.62], [2.03, 5.1, 3.58], [4.73, 1.35, 3.85], [3.38, 7.11, 4.83], [3.38, 3.34, 5.0], [3.38, 0.89, 6.06], [2.03, 5.33, 6.24], [4.73, 2.91, 7.26], [3.37, 7.34, 7.46], [3.37, 4.9, 8.48], [3.39, 1.12, 8.67], [2.03, 6.93, 9.72], [4.72, 3.15, 9.91], [4.75, 0.67, 10.86], [3.37, 5.15, 11.16], [3.37, 2.74, 12.14], [2.04, 4.65, 13.51], [4.72, 0.9, 13.46], [2.02, 7.12, 14.61], [3.39, 2.71, 14.79], [3.39, 5.12, 15.78], [4.74, 0.67, 16.08], [4.73, 3.12, 17.05], [2.03, 6.88, 17.23], [3.39, 1.11, 18.28], [3.38, 4.88, 18.46], [3.37, 7.32, 19.49], [4.73, 2.89, 19.7], [2.03, 5.32, 20.71], [3.38, 0.88, 20.9], [3.38, 3.33, 21.94], [3.38, 7.1, 22.12], [4.73, 1.34, 23.1], [2.03, 5.1, 23.37], [2.03, 7.54, 24.32], [3.38, 3.08, 24.62], [6.08, 3.08, 2.33], [4.73, 7.54, 2.62], [4.73, 5.1, 3.58], [7.44, 1.35, 3.84], [6.08, 7.11, 4.83], [6.08, 3.34, 5.02], [6.08, 0.9, 6.05], [4.73, 5.34, 6.23], [7.44, 2.91, 7.26], [6.08, 7.33, 7.46], [6.08, 4.89, 8.48], [6.08, 1.13, 8.68], [4.72, 6.89, 9.64], [7.45, 3.14, 9.92], [7.42, 0.67, 10.87], [6.08, 5.13, 11.15], [6.09, 2.71, 12.14], [4.77, 7.14, 12.23], [4.71, 4.68, 13.47], [7.44, 0.9, 13.46], [4.74, 7.14, 14.72], [6.09, 2.7, 14.8], [6.08, 5.12, 15.79], [7.43, 0.66, 16.06], [7.44, 3.11, 17.04], [4.74, 6.88, 17.31], [6.09, 1.11, 18.28], [6.08, 4.88, 18.47], [6.09, 7.32, 19.5], [7.44, 2.89, 19.7], [4.73, 5.33, 20.72], [6.08, 0.89, 20.9], [6.08, 3.34, 21.94], [6.08, 7.1, 22.12], [7.44, 1.34, 23.1], [4.73, 5.1, 23.37], [4.73, 7.54, 24.33], [6.08, 3.08, 24.62], [-0.67, 4.73, 13.46]], "top_of_the_easiest_route_A": [[2.03, 3.55, 0.0], [-0.68, 7.32, 0.0], [2.03, 1.07, 1.26], [0.68, 5.48, 1.33], [0.68, 5.48, 25.62], [2.03, 1.07, 25.69], [4.73, 3.55, 0.0], [2.03, 7.32, 0.0], [4.73, 1.07, 1.26], [3.38, 5.48, 1.33], [3.38, 5.48, 25.62], [4.73, 1.07, 25.69], [7.44, 3.55, 0.0], [4.73, 7.32, 0.0], [7.44, 1.07, 1.26], [6.08, 5.48, 1.33], [6.08, 5.48, 25.62], [7.44, 1.07, 25.69], [0.67, 3.08, 2.33], [-0.68, 7.54, 2.62], [-0.68, 5.1, 3.58], [2.03, 1.34, 3.85], [0.68, 7.1, 4.83], [0.68, 3.34, 5.01], [0.67, 0.89, 6.06], [-0.67, 5.34, 6.24], [2.03, 2.89, 7.25], [0.69, 7.33, 7.46], [0.68, 4.89, 8.5], [0.67, 1.12, 8.67], [-0.67, 6.88, 9.66], [2.03, 3.12, 9.89], [2.01, 0.68, 10.87], [0.72, 5.16, 11.21], [0.66, 2.71, 12.15], [-0.67, 4.66, 13.5], [2.01, 0.92, 13.49], [-0.68, 7.12, 14.73], [0.67, 2.7, 14.81], [0.7, 5.15, 15.76], [2.03, 0.67, 16.08], [2.03, 3.12, 17.05], [-0.66, 6.88, 17.31], [0.67, 1.12, 18.27], [0.68, 4.88, 18.46], [0.69, 7.33, 19.48], [2.03, 2.89, 19.7], [-0.67, 5.33, 20.71], [0.68, 0.89, 20.89], [0.68, 3.34, 21.94], [0.68, 7.1, 22.12], [2.03, 1.34, 23.1], [-0.68, 5.1, 23.37], [-0.68, 7.54, 24.32], [0.67, 3.08, 24.62], [3.38, 3.08, 2.33], [2.03, 7.54, 2.62], [2.03, 5.1, 3.58], [4.73, 1.34, 3.85], [3.38, 7.1, 4.83], [3.38, 3.34, 5.01], [3.38, 0.89, 6.06], [2.03, 5.33, 6.24], [4.73, 2.9, 7.26], [3.37, 7.33, 7.47], [3.37, 4.88, 8.49], [3.39, 1.12, 8.7], [2.03, 6.92, 9.71], [4.71, 3.14, 9.91], [4.77, 0.65, 10.9], [3.38, 5.13, 11.18], [3.37, 2.7, 12.14], [1.9, 6.96, 13.5], [2.03, 4.53, 13.48], [4.73, 0.98, 13.49], [3.37, 2.72, 14.82], [3.37, 5.15, 15.77], [4.76, 0.66, 16.08], [4.72, 3.14, 17.04], [2.03, 6.92, 17.24], [3.39, 1.12, 18.27], [3.38, 4.89, 18.46], [3.37, 7.33, 19.48], [4.73, 2.9, 19.69], [2.03, 5.33, 20.71], [3.38, 0.89, 20.9], [3.38, 3.34, 21.94], [3.38, 7.1, 22.12], [4.73, 1.34, 23.1], [2.03, 5.1, 23.37], [2.03, 7.54, 24.32], [3.38, 3.08, 24.62], [6.08, 3.08, 2.33], [4.73, 7.54, 2.62], [4.73, 5.1, 3.58], [7.44, 1.34, 3.85], [6.08, 7.1, 4.83], [6.08, 3.33, 5.02], [6.08, 0.89, 6.05], [4.73, 5.34, 6.24], [7.44, 2.91, 7.26], [6.08, 7.33, 7.46], [6.08, 4.89, 8.49], [6.08, 1.12, 8.67], [4.72, 6.88, 9.66], [7.44, 3.14, 9.91], [7.42, 0.67, 10.86], [6.07, 5.12, 11.16], [6.08, 2.72, 12.15], [4.68, 7.13, 12.23], [4.72, 4.67, 13.48], [7.42, 0.91, 13.48], [4.75, 7.13, 14.71], [6.08, 2.72, 14.82], [6.09, 5.13, 15.79], [7.42, 0.65, 16.08], [7.45, 3.13, 17.04], [4.72, 6.88, 17.3], [6.09, 1.12, 18.27], [6.08, 4.88, 18.46], [6.09, 7.32, 19.49], [7.44, 2.9, 19.69], [4.73, 5.33, 20.71], [6.08, 0.89, 20.9], [6.08, 3.33, 21.93], [6.08, 7.1, 22.12], [7.44, 1.34, 23.1], [4.73, 5.1, 23.37], [4.73, 7.54, 24.33], [6.08, 3.08, 24.62], [-0.71, 7.12, 12.23]]}, "run_times": ["search for forms and paths on the learned potential PET-MAD, 17 runs (95 to 132 atoms): 2 to 2,807 s each on 8 vCPUs (AMD EPYC, Intel Xeon).", "search for forms and paths on the learned potential PET-MAD, 2 runs (131 to 133 atoms): 671 to 6,929 s each on 16 vCPUs (AMD EPYC, Intel Xeon).", "force constants on the learned potential PET-MAD, from which DFT's optimiser starts, 14 runs (131 to 132 atoms): 35 to 276 s each on 8 vCPUs (AMD EPYC, Intel Xeon).", "r²SCAN relaxations of forms, paths and saddles in the DFT code, 16 runs (131 to 132 atoms): 13 to 148 s each on one H100.", "r²SCAN single point, with a search for lower electronic states, in the DFT code, 10 runs (131 to 132 atoms): 45 to 66 s each on one H100.", "PBEsol stresses of the perfect crystal, for its lattice, in the DFT code (2 atoms): 13 s on 16 vCPUs (AMD EPYC).", "PBEsol single point, with a search for lower electronic states, in the DFT code, 4 runs (131 to 132 atoms): 22 to 29 s each on one H100.", "RPBE stresses of the perfect crystal, for its lattice, in the DFT code (2 atoms): 13 s on 16 vCPUs (AMD EPYC).", "RPBE single point, with a search for lower electronic states, in the DFT code, 4 runs (131 to 132 atoms): 23 to 41 s each on one H100.", "r²SCAN single point, with a search for lower electronic states, in the DFT code (132 atoms): 51 s on one H200.", "PBEsol single point, with a search for lower electronic states, in the DFT code (132 atoms): 24 s on one H200.", "RPBE single point, with a search for lower electronic states, in the DFT code (132 atoms): 26 s on one H200.", "r²SCAN relaxations of forms, paths and saddles in the DFT code, 18 runs (95 to 96 atoms): 200 to 1,096 s each on 8 vCPUs (AMD EPYC, Intel Xeon).", "r²SCAN single point, with a search for lower electronic states, in the DFT code, 10 runs (95 to 96 atoms): 676 to 2,113 s each on 8 vCPUs (AMD EPYC, AMD EPYC 9755, Intel Xeon).", "PBEsol single point, with a search for lower electronic states, in the DFT code, 5 runs (95 to 96 atoms): 238 to 906 s each on 8 vCPUs (AMD EPYC, Intel Xeon).", "RPBE single point, with a search for lower electronic states, in the DFT code, 5 runs (95 to 96 atoms): 251 to 493 s each on 8 vCPUs (AMD EPYC)."]}